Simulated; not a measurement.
{"formula": "ZrSn3F10", "space_group": "Cmcm", "property": "lattice thermal conductivity", "of": {"temperature_K": 300}, "method": {"name": "harmonic phonons by finite displacements in r²SCAN+rVV10", "program": "Our DFT code for the forces and phonopy 4.13 for the interpolation, with our own scripts for the force constants and sums", "known_error": "In our tests of r²SCAN, 11 of 136 crystals with a measured structure had an imaginary mode, and in 7 crystals whose lowest mode was at 20i to 73i cm⁻¹, VASP's lay within 9 cm⁻¹ of it."}, "notes": ["Wavevectors q are in the reciprocal axes of the conventional cell.", "The values leave out spin–orbit coupling.", "The remaining notes are on the crystal's structure and ground state.", "The gap of a halide in r²SCAN+rVV10 is typically 25 to 35% too narrow, by our tests."], "caution": "Some of these results are doubtful; see the notes after them.", "values": {"conductivity_W_per_m_K": null}, "structure": {"cell": {"a": 10.887, "b": 12.456, "c": 5.874}, "sites": [["Zr", "4c", 0, 0.1825, 0.25], ["Sn", "4c", 0, 0.6318, 0.25], ["Sn", "8g", 0.221, 0.9096, 0.25], ["F", "8e", 0.3431, 0, 0], ["F", "8f", 0, 0.1005, 0.5434], ["F", "8g", 0.1654, 0.0882, 0.25], ["F", "16h", 0.1147, 0.2803, 0.0324]], "relaxed_in": "r²SCAN+rVV10", "starting_structure": "a guess, made by putting other elements into another crystal's structure, and relaxing or resizing it with learned potentials"}, "ground_state": {"method": "r²SCAN+rVV10", "program": "our DFT code", "energy_above_hull_meV_per_atom": 64, "magnetic_order": "none"}, "notes_on_the_results": {"notes": ["No conductivity was calculated, since the Boltzmann equation needs every phonon to be real.", "There are imaginary modes at 6 of the 6 wavevectors that were calculated. The lowest calculated mode is 82i cm⁻¹ at q = (1, 0, 1/2). It has 88% of its kinetic energy on F and 11% on Sn. F moves furthest. So the crystal would distort at 0 K, unless zero-point motion prevents it. Heat can make such a structure stable, which harmonic phonons can't show."]}, "run_times": {"this_property": ["Our DFT code, r²SCAN+rVV10 single point (28 atoms, 32 k-points): 23 s on 4 vCPUs (AMD EPYC).", "Our DFT code, r²SCAN+rVV10 single point, 108 runs: from 9 s (28 atoms, 32 k-points) to 38 s (56 atoms, 16 k-points) on 16 vCPUs, summing to 37 min.", "Our DFT code, r²SCAN DFPT permittivity and Born charges with their ground state (28 atoms, 32 k-points, further k-points of its own for the field's response): 15 s on 16 vCPUs (AMD EPYC).", "phonopy, phonon spectrum and thermal properties from given force constants (28 atoms): 7 s on 4 vCPUs (AMD EPYC).", "phonopy, phonon density of states from given force constants (28 atoms): 3 s on 4 vCPUs (AMD EPYC).", "Together these used 9.9 vCPU-hours."]}}